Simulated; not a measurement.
{"material": "R-3m PtCoO₂(11-20) on I-42m Zr₃GeO₈(101)", "family": "metals on semiconductors and insulators", "design": {"substrate": "Zr3GeO8", "film": "PtCoO2", "fit": 1}, "method": "One abrupt interface between two stoichiometric slabs in vacuum, at 0 K, with the film strained to the substrate. Indices are on the axes of each space group's standard setting. Each crystal was relaxed beforehand in r²SCAN+rVV10 in VASP. The learned potential PET-MAD ranked its faces and endings, and with D3 chose the arrangement, and but for magnetic metals and some other magnets set the film's thinning and inner displacements and each slab's far face, which DFT holds as they are. r²SCAN+rVV10 in our DFT code (PAW, 480 eV, dipole correction) relaxed up to 6 Å on each side of the interface, and the same atoms of each slab alone, for up to three pairs of endings. The values are those of the pair with the highest work of separation less the cost of its two cuts, which is the potential's less what the bare slabs gain in DFT. Band edges are those of the unstrained bulk crystals in HSE06, plus any spin–orbit shift from r²SCAN in VASP, lined up by the atoms' potentials in each slab's middle, and followed to the interface along any field there.", "check_against_measurements": {"summary": "The barriers were compared with published measurements on 249 pairs, whatever face was measured and with a pair's two barriers related by its measured gap, and were 0.45 eV off for electrons and 0.53 for holes (root mean square), with the largest misses on wide gaps. Their differences between two substrates under one metal beat predicting none, though for electrons only narrowly without the gaps of over 5 eV, but those between two metals on one substrate didn't: they were 0.44 eV off against 0.38, though 70% of those measured at 0.2 eV or more had the right sign. The works were compared with those of 62 pairs, mostly from liquid drops on ceramics or glass and then raised by 28% (the median by which the solid metals' calculated surface energies exceed their liquids' measured surface tensions), and were 0.76 J/m² too high on average, most of all on nitrides, SiC and diamond, and their differences were worse than predicting none (1.04 against 0.54 J/m²). The dipole is unchecked. Where two metals' barriers were calculated to differ by 0.65 eV or more, the measured difference was typically a third of that, so a ranking of metals is the calculation's, and may not hold in real contacts. The 25 electron barriers that were calculated at 0.6 eV or less, with 1.5 eV or more for holes, were 0.5 eV too low on average. About a fifth of the library was added after this comparison: most of its magnets, ordered alloys and semimetals, every crystal of over 24 atoms, and those with Pr, Nd or a noble gas. Eleven electron barriers with those metals, seven of them Cr's, were then 0.77 eV off, or 0.43 without Cr on BN, which was 2.2 eV too low. Three more were stopped unfinished.", "properties": {"electron barrier": {"bar": "missed, with an error in a change of substrate of 0.63 eV, against a bar of 0.40 and 1.31 for predicting no change", "least_change_taken_as_resolved": "0.65 eV"}, "hole barrier": {"bar": "missed, with an error in a change of substrate of 0.80 eV, against a bar of 0.40 and 1.71 for predicting no change", "least_change_taken_as_resolved": "0.8 eV"}}, "failed": {"a barrier's change between two metals on one substrate": "an error of 0.44 eV, against a bar of 0.40 and 0.38 for predicting no change", "work of separation": "an error in a change of 1.04 J/m², against a bar of 0.45 and 0.54 for predicting no change"}}, "known_limit": "Against measurements of liquid metals on crystals with a gap, this method's works of separation did worse than predicting no change. They are those of ideal, clean faces, and can be many times the measured ones, above all on diamond, SiC and nitrides. Our DFT code often warns that a k-mesh, which is shifted off Γ, lacks the crystal's symmetry. For 107 bulk crystals with that warning, the HSE06 gaps were within 0.1 eV of VASP's. Its effect on the slabs is untested.", "warnings": ["Nothing tests how far the two crystals would react in time, or whether this interface could be grown. Other faces, endings or oxygen contents can give very different values."], "caution": "Some of these results are doubtful; see the notes after them.", "substrate": {"formula": "Zr3GeO8", "space_group": "I-42m", "lattice_lengths_A": [5.009, 5.009, 10.454], "face": "(101)", "cells_in_the_ending": 1, "outer_planes_before_relaxing": "O, ZrO at 0.6 Å, ZrO at 1.5 Å, O at 1.8 Å (the cut goes through a plane of O₂, and leaves it partly filled, with O)", "on_the_relaxed_bare_face": "each element's outermost atom lies at a depth of 0.0 Å for O, 0.7 Å for Zr and 3.9 Å for Ge", "hse06_gap_eV": 5.72, "r2scan_rvv10_gap_without_spin_orbit_coupling_eV": 4.58, "spin_orbit_coupling_included": true, "bare_ionisation_energy_eV": 7.4, "bare_electron_affinity_eV": 1.69}, "film": {"formula": "PtCoO2", "space_group": "R-3m", "lattice_lengths_A": [2.815, 2.815, 17.819], "face": "(11-20)", "cells_in_the_ending": 1, "outer_planes_before_relaxing": "PtCoO₂, PtCoO₂ at 1.4 Å, PtCoO₂ at 2.8 Å", "on_the_relaxed_bare_face": "each element's outermost atom lies at a depth of 0.0 Å for O, 0.1 Å for Co and 0.2 Å for Pt", "note": "The lattice lengths are the unstrained crystal's, and the bare levels the strained film's.", "bare_work_function_eV": 4.82}, "fit": "2 cells of PtCoO₂(11-20) on 2 of Zr₃GeO₈(101), with [1-10-1] along [11-1], in 58.1 Å² and 168 atoms; the film is strained by +3.0% and −2.7% in the plane and +0.2% along its normal", "values": {"electron_barrier_eV": 2.73, "hole_barrier_eV": 2.98, "work_of_separation_J_per_m2": 2.4, "shortest_distance_across_A": 1.86, "interface_dipole_eV": 0.4}, "standard_errors": {}, "definitions": {"electron_barrier_eV": "The substrate's conduction edge less the Fermi level.", "hole_barrier_eV": "The Fermi level less the substrate's valence edge.", "work_of_separation_J_per_m2": "The energy to part the interface into two relaxed slabs, with the film still strained.", "shortest_distance_across_A": "The shortest distance between an atom of the substrate and one of the film.", "interface_dipole_eV": "How far joining raises the film's levels against the substrate's, from where a common vacuum level puts them."}, "search": ["the learned potential PET-MAD, with D3's dispersion, relaxed 30 placings of 3 pairs of endings, and has a work of separation of 2.45 J/m² for this one", "Zr₃GeO₈ ends, before relaxing and in one cell of its face, in O, ZrO at 0.6 Å, ZrO at 1.5 Å, O at 1.8 Å (the cut goes through a plane of O₂, and leaves it partly filled, with O)", "PtCoO₂ ends, before relaxing and in one cell of its face, in PtCoO₂, PtCoO₂ at 1.4 Å, PtCoO₂ at 2.8 Å"], "other_endings": ["in the same DFT with Zr₃GeO₈ ending in ZrO, O at 0.3 Å, ZrO at 1.2 Å, O₂ at 1.8 Å, which ranks 0.28 J/m² behind: electron barrier 2.77 eV, hole barrier 2.94 eV, dipole +0.32 eV and work of separation 1.96 J/m², with a bare ionisation energy of 7.44 eV for Zr₃GeO₈ and Co–O nearest across (its joined cell's furthest atom, of O, moved 1.29 Å; less sure, for a rearranged joined cell)", "in the same DFT with Zr₃GeO₈ ending in ZrO, O₂ at 0.8 Å, Ge at 1.4 Å, O₂ at 2.0 Å, which ranks 0.52 J/m² behind: electron barrier 2.36 eV, hole barrier 3.35 eV, dipole +0.89 eV and work of separation 1.70 J/m², with a bare ionisation energy of 7.28 eV for Zr₃GeO₈ and Co–O nearest across (its joined cell's furthest atom, of O, moved 0.59 Å)"], "bonding": "shortest distance across 1.86 Å (Co–O, the film's atom first); contacts within 1.17 times their covalent radii and 0.7 Å of both atoms' shortest: Co–O 5.2 per nm² at 1.86–1.97 Å, O–Zr 3.4 per nm² at 2.13–2.14 Å, Pt–Zr 3.4 per nm² at 2.73–2.79 Å", "structure": {"cell_A": [[-2.504, 5.796, 0.0], [-7.513, -5.796, 0.0], [0.0, 0.0, 44.8]], "symbols": "O Ge O O Zr O O Zr O O Zr O O Ge O O Zr O O Zr O O Zr O O Ge O O Zr O O Zr O O Zr O O Ge O O Zr O O Zr O O Zr O O Ge O O Zr O O Zr O O Zr O O Ge O O Zr O O Zr O O Zr O O Ge O O Zr O O Zr O O Zr O O Ge O O Zr O O Zr O O Zr O Co Pt O O Co Pt O O Co Pt O O Co Pt O O Co Pt O O Co Pt O O Co Pt O O Co Pt O O Co Pt O O Co Pt O O Co Pt O O Co Pt O O Co Pt O O Co Pt O O Co Pt O O Co Pt O O Co Pt O O Co Pt O O", "substrate_atoms": 96, "positions_from_the_learned_potential_A": [[-3.95, 2.66, 7.18], [-2.95, 3.69, 8.12], [-5.93, -0.42, 8.3], [-3.42, 0.33, 8.39], [-7.42, -4.33, 8.72], [-8.85, -2.37, 8.74], [-6.4, -2.61, 9.69], [-7.53, -0.63, 9.85], [-1.49, 1.21, 10.15], [-3.96, 0.8, 10.82], [-2.45, 2.69, 11.12], [-8.46, -1.79, 11.46], [-6.06, -0.94, 11.66], [-7.53, -5.42, 12.18], [-1.07, 1.69, 12.75], [-3.49, 2.54, 12.84], [-7.51, -1.97, 13.32], [-3.94, 0.0, 13.56], [-6.53, -0.46, 14.28], [-2.5, 1.47, 14.45], [-1.52, 3.39, 14.62], [-6.44, -2.86, 15.34], [-2.5, 4.91, 15.58], [-3.49, 0.39, 16.05], [-1.07, 1.24, 16.15], [-7.51, -3.25, 16.7], [-8.58, -1.94, 17.26], [-5.99, -1.09, 17.36], [-2.5, 0.19, 17.83], [-3.94, 2.17, 18.07], [-1.52, 1.71, 18.79], [-2.5, 3.63, 18.96], [-9.03, -0.24, 19.13], [-6.43, -0.66, 19.88], [-7.5, -4.52, 20.05], [-3.47, 2.55, 20.59], [-8.59, -2.37, 20.67], [-7.56, -1.03, 21.2], [-3.66, 0.21, 21.74], [-1.04, 1.02, 21.79], [-2.42, 2.4, 22.4], [-6.46, -1.5, 22.54], [-9.0, -1.75, 23.27], [-5.14, 0.12, 23.54], [-3.86, 1.82, 23.73], [-1.28, 1.62, 24.21], [-7.49, -2.41, 24.42], [-6.24, -0.89, 25.02], [-6.45, -3.13, 7.18], [-5.45, -2.1, 8.12], [-0.92, -0.42, 8.3], [-8.43, 0.33, 8.39], [-4.92, 1.47, 8.72], [-3.84, -2.37, 8.74], [-3.89, 3.19, 9.69], [-2.52, -0.63, 9.85], [-6.5, 1.21, 10.15], [-8.97, 0.8, 10.82], [-4.95, -3.1, 11.12], [-3.45, -1.79, 11.46], [-3.56, 4.85, 11.66], [-5.02, 0.37, 12.18], [-6.08, 1.69, 12.75], [-5.99, -3.26, 12.84], [-5.01, 3.82, 13.32], [-8.95, 0.0, 13.56], [-1.52, -0.46, 14.28], [-7.51, 1.47, 14.45], [-4.02, -2.4, 14.62], [-3.94, 2.93, 15.34], [-5.01, -0.89, 15.58], [-8.5, 0.39, 16.05], [-6.08, 1.24, 16.15], [-5.01, 2.55, 16.7], [-3.57, -1.94, 17.26], [-3.49, 4.7, 17.36], [-7.51, 0.19, 17.83], [-6.44, -3.63, 18.07], [-6.53, 1.71, 18.79], [-5.01, -2.16, 18.96], [-4.02, -0.24, 19.13], [-1.45, -0.72, 19.84], [-4.98, 1.28, 20.11], [-6.01, -3.2, 20.55], [-3.59, -2.38, 20.7], [-2.55, -1.04, 21.19], [-8.6, 0.31, 21.73], [-6.02, 1.15, 21.98], [-5.04, -3.34, 22.31], [-4.03, 4.31, 22.6], [-4.11, -1.8, 23.46], [-0.13, 0.12, 23.47], [-6.32, -3.96, 23.75], [-6.16, 1.59, 24.72], [-4.97, 3.35, 24.44], [-3.29, 4.61, 25.02], [-2.69, 3.35, 37.58], [-7.07, -3.9, 37.45], [-8.34, -2.37, 37.62], [-8.31, 0.37, 37.62], [-8.32, -1.0, 36.31], [-1.44, 0.45, 36.24], [-6.46, -0.85, 36.26], [-2.68, 4.65, 36.26], [-2.69, 3.35, 34.84], [-7.07, -3.89, 34.78], [-8.32, -2.27, 34.84], [-8.32, 0.27, 34.84], [-8.32, -1.0, 33.44], [-1.44, 0.45, 33.41], [-6.45, -0.82, 33.44], [-2.69, 4.62, 33.44], [-2.69, 3.35, 32.04], [-7.07, -3.89, 32.04], [-8.33, -2.28, 32.04], [-8.32, 0.28, 32.04], [-8.32, -1.0, 30.62], [-1.44, 0.46, 30.65], [-6.45, -0.82, 30.62], [-2.68, 4.62, 30.63], [-2.69, 3.35, 29.22], [-7.07, -3.88, 29.29], [-8.32, -2.26, 29.22], [-8.32, 0.27, 29.21], [-8.32, -0.98, 27.74], [-1.45, 0.46, 27.85], [-6.45, -0.8, 27.76], [-2.69, 4.64, 27.82], [-2.75, 3.43, 26.42], [-7.02, -3.98, 26.61], [-8.32, -2.34, 26.4], [-8.31, 0.31, 26.38], [-6.45, 0.45, 37.58], [-3.31, -1.0, 37.45], [-4.58, 0.53, 37.62], [-4.55, 3.27, 37.62], [-4.57, 1.9, 36.31], [-5.19, -2.45, 36.24], [-2.7, 2.05, 36.26], [-6.43, 1.75, 36.26], [-6.45, 0.45, 34.84], [-3.32, -1.0, 34.78], [-4.57, 0.63, 34.84], [-4.57, 3.17, 34.84], [-4.57, 1.9, 33.44], [-5.19, -2.45, 33.41], [-2.69, 2.08, 33.44], [-6.44, 1.72, 33.44], [-6.44, 0.45, 32.04], [-3.31, -1.0, 32.04], [-4.57, 0.62, 32.04], [-4.56, 3.18, 32.04], [-4.57, 1.9, 30.63], [-5.2, -2.45, 30.65], [-2.69, 2.08, 30.63], [-6.45, 1.72, 30.63], [-6.45, 0.45, 29.19], [-3.32, -1.01, 29.32], [-4.57, 0.62, 29.23], [-4.57, 3.16, 29.25], [-4.57, 1.88, 27.8], [-5.2, -2.45, 27.81], [-2.68, 2.09, 27.8], [-6.44, 1.72, 27.76], [-6.4, 0.45, 26.29], [-3.37, -0.95, 26.61], [-4.53, 0.58, 26.43], [-4.61, 3.24, 26.54]], "relaxed_positions_A": [[-3.95, 2.66, 7.18], [-2.95, 3.69, 8.12], [-5.93, -0.42, 8.3], [-3.42, 0.33, 8.39], [-7.42, -4.33, 8.72], [-8.85, -2.37, 8.74], [-6.4, -2.61, 9.69], [-7.53, -0.63, 9.85], [-1.49, 1.21, 10.15], [-3.96, 0.8, 10.82], [-2.45, 2.69, 11.12], [-8.46, -1.79, 11.46], [-6.06, -0.94, 11.66], [-7.53, -5.42, 12.18], [-1.07, 1.69, 12.75], [-3.49, 2.54, 12.84], [-7.51, -1.97, 13.32], [-3.94, 0.0, 13.56], [-6.53, -0.46, 14.28], [-2.5, 1.47, 14.45], [-1.52, 3.39, 14.62], [-6.44, -2.86, 15.34], [-2.5, 4.91, 15.58], [-3.49, 0.39, 16.05], [-1.07, 1.24, 16.15], [-7.51, -3.25, 16.7], [-8.58, -1.94, 17.26], [-5.99, -1.09, 17.36], [-2.5, 0.19, 17.83], [-3.94, 2.17, 18.07], [-1.52, 1.71, 18.79], [-2.5, 3.63, 18.96], [-9.03, -0.24, 19.13], [-6.44, -0.66, 19.88], [-7.49, -4.51, 20.06], [-3.47, 2.55, 20.59], [-8.57, -2.38, 20.66], [-7.56, -1.03, 21.21], [-3.68, 0.21, 21.73], [-1.06, 1.01, 21.77], [-2.42, 2.4, 22.41], [-6.45, -1.5, 22.53], [-8.97, -1.75, 23.23], [-5.14, 0.12, 23.54], [-3.86, 1.82, 23.72], [-1.3, 1.62, 24.19], [-7.5, -2.4, 24.43], [-6.29, -0.86, 25.0], [-6.45, -3.13, 7.18], [-5.45, -2.1, 8.12], [-0.92, -0.42, 8.3], [-8.43, 0.33, 8.39], [-4.92, 1.47, 8.72], [-3.84, -2.37, 8.74], [-3.89, 3.19, 9.69], [-2.52, -0.63, 9.85], [-6.5, 1.21, 10.15], [-8.97, 0.8, 10.82], [-4.95, -3.1, 11.12], [-3.45, -1.79, 11.46], [-3.56, 4.85, 11.66], [-5.02, 0.37, 12.18], [-6.08, 1.69, 12.75], [-5.99, -3.26, 12.84], [-5.01, 3.82, 13.32], [-8.95, 0.0, 13.56], [-1.52, -0.46, 14.28], [-7.51, 1.47, 14.45], [-4.02, -2.4, 14.62], [-3.94, 2.93, 15.34], [-5.01, -0.89, 15.58], [-8.5, 0.39, 16.05], [-6.08, 1.24, 16.15], [-5.01, 2.55, 16.7], [-3.57, -1.94, 17.26], [-3.49, 4.7, 17.36], [-7.51, 0.19, 17.83], [-6.44, -3.63, 18.07], [-6.53, 1.71, 18.79], [-5.01, -2.16, 18.96], [-4.02, -0.24, 19.13], [-1.46, -0.73, 19.83], [-4.99, 1.28, 20.13], [-6.0, -3.21, 20.55], [-3.59, -2.39, 20.69], [-2.55, -1.03, 21.2], [-8.62, 0.3, 21.72], [-6.04, 1.15, 21.97], [-5.04, -3.32, 22.33], [-4.04, 4.31, 22.6], [-4.12, -1.79, 23.46], [-0.13, 0.12, 23.47], [-6.33, -3.95, 23.74], [-6.18, 1.62, 24.7], [-4.98, 3.35, 24.45], [-3.24, 4.57, 24.99], [-2.7, 3.36, 37.59], [-7.08, -3.88, 37.46], [-8.35, -2.35, 37.62], [-8.31, 0.38, 37.63], [-8.33, -0.99, 36.31], [-1.44, 0.46, 36.24], [-6.46, -0.84, 36.26], [-2.68, 4.66, 36.26], [-2.7, 3.36, 34.84], [-7.08, -3.88, 34.79], [-8.33, -2.25, 34.85], [-8.33, 0.29, 34.85], [-8.33, -0.98, 33.45], [-1.44, 0.47, 33.42], [-6.45, -0.8, 33.44], [-2.69, 4.63, 33.44], [-2.69, 3.36, 32.04], [-7.08, -3.88, 32.04], [-8.33, -2.26, 32.04], [-8.33, 0.3, 32.04], [-8.33, -0.98, 30.62], [-1.44, 0.47, 30.64], [-6.45, -0.81, 30.62], [-2.7, 4.65, 30.64], [-2.69, 3.37, 29.22], [-7.08, -3.87, 29.3], [-8.32, -2.25, 29.23], [-8.34, 0.29, 29.22], [-8.32, -0.97, 27.74], [-1.46, 0.47, 27.83], [-6.45, -0.79, 27.76], [-2.7, 4.66, 27.81], [-2.75, 3.44, 26.42], [-7.02, -3.97, 26.6], [-8.33, -2.33, 26.4], [-8.32, 0.3, 26.36], [-6.45, 0.46, 37.59], [-3.32, -0.98, 37.46], [-4.59, 0.54, 37.62], [-4.56, 3.28, 37.63], [-4.57, 1.91, 36.31], [-5.2, -2.43, 36.24], [-2.71, 2.06, 36.26], [-6.44, 1.77, 36.26], [-6.45, 0.46, 34.84], [-3.32, -0.98, 34.79], [-4.57, 0.64, 34.85], [-4.57, 3.18, 34.85], [-4.57, 1.91, 33.45], [-5.2, -2.43, 33.42], [-2.7, 2.09, 33.44], [-6.45, 1.74, 33.44], [-6.45, 0.46, 32.04], [-3.32, -0.98, 32.04], [-4.58, 0.64, 32.04], [-4.57, 3.19, 32.04], [-4.58, 1.91, 30.63], [-5.2, -2.43, 30.63], [-2.69, 2.09, 30.63], [-6.46, 1.74, 30.63], [-6.46, 0.47, 29.19], [-3.32, -0.99, 29.31], [-4.57, 0.63, 29.24], [-4.58, 3.19, 29.25], [-4.58, 1.89, 27.8], [-5.2, -2.43, 27.8], [-2.68, 2.1, 27.81], [-6.46, 1.74, 27.77], [-6.41, 0.47, 26.29], [-3.38, -0.92, 26.6], [-4.53, 0.63, 26.42], [-4.61, 3.25, 26.54]], "largest_force_eV_per_A": 0.015}, "notes_on_the_results": {"warnings": ["Zr₃GeO₈'s bare levels, and so the dipole, are those of its partly filled plane, and may be far from a real surface's. So may the line-up, where the crystals hardly bond."]}, "run_times": ["structure search with the learned potential PET-MAD and D3 (168 atoms): 388 s on 16 vCPUs (Intel Xeon).", "r²SCAN+rVV10 potentials and edges of a bulk crystal in our DFT code (12 atoms): 9 s on 16 vCPUs (Intel Xeon).", "HSE06 band edges of a bulk crystal in our DFT code (12 atoms): 13 s on 16 vCPUs (AMD EPYC).", "r²SCAN+rVV10 relaxation of a slab in our DFT code, 7 runs (72 to 168 atoms): 47 to 1,348 s each on 16 vCPUs (AMD EPYC, Intel Xeon).", "r²SCAN+rVV10 single point of a slab in our DFT code, 7 runs (72 to 168 atoms): 59 to 704 s each on 16 vCPUs (AMD EPYC, Intel Xeon)."]}